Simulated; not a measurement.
{"formula": "Cs4CuP2Cl12", "space_group": "C2/m", "property": "effective masses", "method": {"name": "r²SCAN+rVV10 without spin–orbit coupling or phonons, as the bare bands' conductivity masses, averaged over each edge's carriers at 300 K", "program": "The DFT code and BoltzTraP2 26.3.1"}, "notes": ["A carrier's mass is the harmonic mean over directions.", "The distance to the next band is the least at one k-point, among the states within 0.1 eV of the edge.", "The masses are averaged over magnetic domains.", "The moments are held in their order, which a real crystal may have lost at 300 K. Another order, even of nearly the same energy, can halve or double a heavy mass.", "Values are capped at 50 mₑ. A heavier mass is only rough, and the interpolation's noise can make it far too light.", "The remaining notes are on the crystal's structure and ground state.", "Without a U, the gap in r²SCAN+rVV10 of a compound with moments on an open d shell can be several times too narrow.", "r²SCAN+rVV10 can choose the wrong magnetic order, or give one to a crystal that really has none."], "caution": "Some of these results are doubtful; see the notes after them.", "structure": {"cell": {"a": 12.654, "b": 7.167, "c": 12.687, "beta": 111.59}, "sites": [["Cs", "4i", 0.1279, 0, 0.3642], ["Cs", "4i", 0.3791, 0, 0.1175], ["Cu", "2a", 0, 0, 0], ["P", "4i", 0.235, 0, 0.7319], ["Cl", "4i", 0.1342, 0, 0.8552], ["Cl", "4i", 0.3606, 0, 0.6217], ["Cl", "8j", 0.115, 0.2255, 0.1121], ["Cl", "8j", 0.1339, 0.2216, 0.6321]], "relaxed_in": "r²SCAN+rVV10", "starting_structure": "a guess, made by putting other elements into another crystal's structure, and relaxing or resizing it with learned potentials"}, "values": {"electron_mass_mₑ": 7.0, "electron_masses_by_direction_mₑ": {"at 5° from [101]": 4.5, "along b": 5.2, "at 5° from [10−1]": "over 50"}, "electron_density_of_states_mass_mₑ": 4.6, "effective_density_of_conduction_states_at_300_K_per_cm3": 2.5e+20, "distance_to_the_next_conduction_band_of_its_spin_eV": 1.7, "hole_mass_mₑ": 3.4, "hole_masses_by_direction_mₑ": {"along b": 1.7, "at 18° from the normal to the ab plane": 4.1, "at 18° from a": 20}, "hole_density_of_states_mass_mₑ": 4.7, "effective_density_of_valence_states_at_300_K_per_cm3": 2.6e+20, "distance_to_the_next_valence_band_of_its_spin_eV": 0.19}, "ground_state": {"method": "r²SCAN+rVV10", "program": "dft", "energy_above_hull_meV_per_atom": 0, "magnetic_order": "antiferromagnetic"}, "notes_on_the_results": {"notes": ["Electrons: 4.54 mₑ at 5° from [101], 5.24 along b and 55 at 5° from [10−1], with a harmonic mean of 6.99. Their density-of-states mass, with all bands and valleys, is 4.62 mₑ. At the edge's own wavevector, the next band of its spin lies 2.20 eV higher. Among the states within 0.1 eV of the edge, that vertical distance falls to about 1.70 eV.", "The gap of these bands, 0.93 eV, is well under HSE06's, 2.20, but HSE06 can overstate the gaps of such compounds, so either may be the nearer.", "The magnetic cell is twice as large as the crystal's primitive cell. That folds the bands, so the next band can be the same one, brought from another wavevector."], "on_the_method": {"known_error": "We have no test on magnets or on bands as narrow as its electrons' and holes', whose masses depend strongly on the functional, and whose real carriers often hop as small polarons."}}, "run_times": {"this_property": ["r²SCAN+rVV10 single point with band energies, 8 runs (38 atoms, 54 k-points, spin-polarised): from 66 s (bands at 1 k-point) to 11 min (bands at 160 k-points) on 16 vCPUs (Intel Xeon), summing to 36 min.", "BoltzTraP2, band interpolation and Boltzmann transport (38 atoms, 8 bands, 485 irreducible k-points): 5 s on 4 vCPUs (AMD EPYC).", "Together these used 9.5 vCPU-hours."]}}